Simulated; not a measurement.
{"formula": "La2Ru3Si5", "space_group": "P4/mnc", "property": "plasma frequency and Fermi velocity", "method": {"name": "r²SCAN", "program": "The DFT code and BoltzTraP2 26.3.1", "known_error": "In our tests on 28 metals, its plasma frequencies missed the measured ones by 13% in the median and were mostly too high, most of all in the magnets Fe and FeSn, at 1.7 and 2.6 times the measured."}, "notes": ["BoltzTraP2 interpolated the bands from 560 irreducible k-points. The sums over the Fermi surface are at 300 K, without spin–orbit coupling. The plasma frequency is Drude's, unscreened. All electrons are taken to have one mean free path λ, which isn't calculated. Correlations that make electrons heavier are left out."], "caution": "The crystal's structure or ground state is in some doubt; see the notes after the results.", "structure": {"cell": {"a": 10.855, "c": 5.888}, "sites": [["La", "8h", 0.0717, 0.2324, 0], ["Ru", "4d", 0, 0.5, 0.25], ["Ru", "8h", 0.3515, 0.625, 0], ["Si", "4e", 0, 0, 0.2905], ["Si", "8g", 0.1711, 0.6711, 0.25], ["Si", "8h", 0.1776, 0.4811, 0]], "relaxed_in": "r²SCAN", "starting_structure": "a guess, made by putting other elements into another crystal's structure, and relaxing or resizing it with learned potentials"}, "values": {"plasma_frequency_eV": 1.71, "rms_fermi_velocity_1e5_m_per_s": 2.28, "resistivity_times_mean_free_path_1e-16_ohm_m2": 42.5, "lowest_plasma_frequency_eV": 1.56, "highest_plasma_frequency_eV": 1.99, "resistivity_times_mean_free_path_along_best_axis_1e-16_ohm_m2": 33.9, "resistivity_times_mean_free_path_along_worst_axis_1e-16_ohm_m2": 48.7}, "ground_state": {"method": "r²SCAN", "program": "dft", "energy_above_hull_meV_per_atom": 0, "magnetic_order": "none"}, "notes_on_the_results": {"notes": ["The plasma frequency is 1.56 eV in the ab plane and 1.99 along c, with a root mean square of 1.71. On their own k-mesh, these sums have 0.37 states per eV and atom at the Fermi level.", "The resistivity times λ is 48.7 × 10⁻¹⁶ Ω m² in the ab plane and 33.9 along c, with a harmonic mean of 42.5.", "The remaining notes are on the crystal's structure and ground state.", "Learned potentials relaxed some other structures of this formula and put them higher, and DFT didn't calculate them, so one may still be lower."]}, "run_times": {"this_property": ["r²SCAN single point with band energies, 10 runs (40 atoms, 72 k-points): from 30 s (bands at 21 k-points) to 3.1 min (bands at 320 k-points) on 16 vCPUs (Intel Xeon), summing to 19 min.", "BoltzTraP2, band interpolation and Boltzmann transport, 5 runs (40 atoms): from 2 s (10 bands, 21 irreducible k-points) to 5 s (12 bands, 560 irreducible k-points) on 4 vCPUs (AMD EPYC), summing to 16 s.", "Together these used 5.2 vCPU-hours."]}}